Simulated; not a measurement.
{"property": "local vibrational modes of a defect", "host": "hafnon, HfSiO₄", "formula": "HfSiO4", "defect": "P on a site of Si paired with an interstitial H", "symbol": "P_Si–H_i", "charge": "0", "space_group_of_the_host": "I4_1/amd", "series": ["Local modes of an interstitial H paired with another defect, in hafnon, HfSiO₄", "Local modes of P_Si–H_i in hafnon, HfSiO₄, by charge", "Local modes of P_Si–H_i(0) across hosts"], "method": "Every value is calculated by DFT, and not measured, in the plane-wave PAW program VASP 6.6.1, and is in the meta-GGA r²SCAN unless it's under another method's name. The cell has 96 sites, on the lattice of r²SCAN in our DFT code, with one mean-value k-point, a cutoff of 500 eV and the PAW files H_GW, Hf_sv_GW, O_GW_new, P_GW and Si. Each run began with a rough one in PBEsol. The form and spin that it starts from were the lowest at this charge in HSE06, in a search of many sites, shapes and spins in our DFT code, on an earlier build, in which this charge is stable for some Fermi levels. That leaves out states whose carrier spreads into the host's bands. Such a search misses a lower form in about 4% of cases. r²SCAN relaxed that start, and moved each light atom (H#2 and P#1) by ±0.02 Å along three axes. The other force constants began as the perfect supercell's in r²SCAN, with guessed springs for new bonds. Those that a local mode needs were then calculated, by further moves along it, until at least 95% of it lay along calculated moves. That analysis is by our own code. To compare methods, the screened hybrid HSE06 and the GGAs PBEsol and RPBE were each set to relax the defect in that cell, and to move it there along the highest of those modes, up to three (only the highest of a degenerate set), allowing for a small change in their shape. All keep that one lattice. Each method's own would change its values. A stretch's anharmonic levels solve Schrödinger's equation on r²SCAN's curve along that mode alone. That leaves out its coupling to bends, rotation and the neighbours' own motion, which matters most for H between two atoms or in a strong hydrogen bond. There is no dispersion term, spin–orbit coupling, temperature or zero-point expansion of the lattice.", "lab_check": "For modes of H, r²SCAN passed a check against 43 measured lines, mostly stretches, in Si, Ge, III–V and II–VI compounds and oxides. Taking the anharmonic fundamental where one is given, it was 3.3% off on average and 12% at worst, and its changes between defects in one host were 15% off, with the right sign in all 61 that were over 3%. Ten of those stretches have only a harmonic value, which was 5% too high on average. With the same anharmonic shifts, HSE06 was about 4% off (mostly too high), PBEsol 6% (mostly too low) and RPBE 3%. For modes of heavier atoms, r²SCAN passed a check against 45 measured lines in semiconductors, with none in an oxide. It found no mode for one. Its harmonic values of the rest were 2.0% off on average and 9% at worst, and its changes between defects in one host were 8% off, with the right sign in 269 of the 270 that were over 3%. HSE06 was about 2% off, and PBEsol and RPBE 3 to 4% too low. Over both H and heavier atoms, 45 isotope shifts were 4.6% off. Most of the measured lines were read in abstracts, reviews and tables, and no mode in a gap of the host's bands was among them.", "known_error": "In 95 defects in oxides, nitrides and other crystals with wide gaps, a cell of about twice this size changed local modes by 0.5% on average and 2.6% at most, but for one that relaxed otherwise. A 2×2×2 k-mesh changed those of about 120 defects by 0.2% on average and 3% at most. Harder PAW files at 950 eV changed 115 defects' modes by 0.5% on average and 7% at most. Moving every atom changed three defects' by at most 0.2%. A mode near a band's edge can count as local in one cell and not in another, and one can be missed if it's weakly localised, above all in a gap, or if it lies mostly on a displaced neighbour. Under 1,000 cm⁻¹ HSE06's values, which come from its forces, are now and then rough. ", "definitions": "A local mode here lies outside the perfect crystal's phonon bands (over 1% above their top, or in a gap and 2.5% clear of them), and has at least 30% of its kinetic energy on the light atoms and their neighbours. The defect's other atoms may have modes of their own, which are given apart, and only where they were calculated and lie over 2% above the bands. The point group is that of the atoms within about 3 Å of the defect, to 0.05 Å. Modes that it makes degenerate are given as one, at their mean, since the cell's shape and its k-points can split them, and can lower the point group too. Wavenumbers are harmonic unless they're called anharmonic, and are for each element's commonest isotope. Whether a mode shows in infrared absorption or Raman scattering isn't calculated. A light atom's force constants and own wavenumbers are with every other atom held, along its three principal axes, and aren't lines of a spectrum. Its quartiles are those of the wavenumbers among which its kinetic energy along that axis is shared once all atoms move. Inside the host's bands these are rough, since they rest mostly on the perfect crystal's force constants, and are no sharp lines. A small v is a vacancy.", "notes": ["In the run with a net spin of 2 μB the energy stopped changing before the density was self-consistent, so that energy is rough."], "structure_in_r²SCAN": {"shape": "One P lies on a 4-fold site of Si, with 1 H at 1.39 Å and 4 O at 1.61 to 1.67 Å. One H lies between the sites, with 1 P at 1.39 Å, 1 Si at 1.96 Å and 6 O at 1.98 to 2.26 Å. Those two atoms are 1.39 Å apart.", "point_group": "Cs", "atoms_Å": {"P#1": "0.000 0.000 0.000", "H#2": "0.002 -1.231 -0.638", "O#3": "1.224 0.427 -0.954", "O#4": "-1.224 0.425 -0.954", "O#5": "-0.001 -0.956 1.318", "O#6": "0.000 1.288 1.061", "O#7": "-0.001 -1.863 -2.555", "Si#8": "-0.001 -3.037 -1.409", "O#9": "-0.001 -4.271 -2.482"}, "largest_force_left_eV/Å": 0.006}, "electrons_in_r²SCAN": {"net_spin_μB": 0, "least_gap_within_one_spin_at_the_k_point_eV": 4.83, "energies_of_other_net_spins_above_it_unrelaxed_eV": {"2 μB": 5.24}}, "top_of_the_host's_phonon_bands_in_r²SCAN": "1117 cm⁻¹, from the force constants of a perfect cell of 180 sites. Those lack the long-range field of the longest longitudinal optical waves, which may lie higher, or in a gap. Without that field a gap among the optical bands can also close, and a mode in it then isn't listed.", "local_modes": [{"r²SCAN_wavenumber_cm⁻¹": 2618, "degeneracy": 1, "lies": "134% above the host's phonon bands", "motion": "It mainly stretches P#1–H#2.", "shares_of_its_kinetic_energy": {"H#2": 0.98}, "moves_for_a_longest_of_1": {"H#2": "0.00 -0.87 -0.49"}, "changes_of_bonds_with_those_moves": {"P#1–H#2": 1.02}, "direction_of_H#2's_move": "61° from the c axis", "isotopes_in_r²SCAN": [{"change": "D in place of H at H#2", "wavenumber_cm⁻¹": 1874, "shift_cm⁻¹": -744.2, "ratio_of_H's_to_D's": 1.397}], "anharmonic_in_r²SCAN": {"fundamental_cm⁻¹": "not given, as the stretch pulls on the neighbours too hard for one coordinate to describe it, which makes its harmonic value rough too", "change_in_P#1–H#2_in_Å_and_energy_in_eV": ["-0.291 1.673", "-0.146 0.327", "0.000 0.000", "0.146 0.217", "0.291 0.747", "0.437 1.510"]}, "by_method_cm⁻¹": {"r²SCAN": 2618, "HSE06": 2654, "PBEsol": 2506, "RPBE": 2564}, "methods'_range_as_%_of_their_mean": 5.7}, {"r²SCAN_wavenumber_cm⁻¹": 1534, "degeneracy": 1, "lies": "37% above the host's phonon bands", "motion": "H#2 moves across its bond to P#1: a bend, or wag.", "shares_of_its_kinetic_energy": {"H#2": 0.94, "O#5": 0.03}, "moves_for_a_longest_of_1": {"H#2": "0.00 -0.49 0.87"}, "direction_of_H#2's_move": "29° from the c axis", "isotopes_in_r²SCAN": [{"change": "D in place of H at H#2", "no_value": "It then mixes with other modes, or no longer counts as local."}, {"change": "¹⁸O in place of ¹⁶O at O#5", "wavenumber_cm⁻¹": 1532, "shift_cm⁻¹": -2.7}], "by_method_cm⁻¹": {"r²SCAN": 1534, "HSE06": 1526, "PBEsol": 1433, "RPBE": 1475}, "methods'_range_as_%_of_their_mean": 6.8}, {"r²SCAN_wavenumber_cm⁻¹": 1131, "degeneracy": 1, "lies": "1% above the host's phonon bands, but so near them that the longest longitudinal optical waves, which the cell lacks, may reach it", "motion": "H#2 moves across its bond to P#1: a bend, or wag.", "shares_of_its_kinetic_energy": {"H#2": 0.82, "O#3": 0.08, "O#4": 0.08}, "moves_for_a_longest_of_1": {"H#2": "1.00 0.00 0.00", "O#3": "-0.05 -0.05 0.03", "O#4": "-0.05 0.05 -0.03"}, "direction_of_H#2's_move": "90° from the c axis", "isotopes_in_r²SCAN": [{"change": "D in place of H at H#2", "no_value": "It then mixes with other modes, or no longer counts as local."}], "by_method_cm⁻¹": {"r²SCAN": 1131, "HSE06": 1133, "PBEsol": 1054, "RPBE": 1083}, "methods'_range_as_%_of_their_mean": 7.2}, {"r²SCAN_wavenumber_cm⁻¹": 855, "degeneracy": 1, "lies": "in the gap between the host's phonon bands, from 681 to 877 cm⁻¹", "motion": "It's mostly a motion of other atoms, with under a tenth of its kinetic energy on H#2 and P#1.", "shares_of_its_kinetic_energy": {"O#5": 0.34, "O#6": 0.14, "O#9": 0.12, "P#1": 0.08, "O#7": 0.08, "Si#8": 0.06}, "moves_for_a_longest_of_1": {"P#1": "0.00 0.06 -0.36", "H#2": "0.00 -0.06 0.13", "O#3": "0.16 -0.02 -0.08", "O#4": "-0.17 -0.02 -0.09", "O#5": "0.00 -0.76 0.65", "O#6": "0.00 0.61 0.25", "O#7": "0.00 0.25 -0.41", "Si#8": "-0.01 -0.32 0.03", "O#9": "0.00 0.51 0.33"}, "changes_of_bonds_with_those_moves": {"P#1–H#2": -0.12, "P#1–O#5": 1.29, "P#1–O#6": 0.81}, "isotopes_in_r²SCAN": [{"change": "¹⁸O in place of ¹⁶O at O#5", "wavenumber_cm⁻¹": 834, "shift_cm⁻¹": -21.3}]}, {"r²SCAN_wavenumber_cm⁻¹": 833, "degeneracy": 1, "lies": "in the gap between the host's phonon bands, from 681 to 877 cm⁻¹", "shares_of_its_kinetic_energy": {"P#1": 0.34, "O#4": 0.19, "O#3": 0.18, "H#2": 0.05}, "moves_for_a_longest_of_1": {"P#1": "0.49 0.00 0.00", "H#2": "-1.00 0.00 0.00", "O#3": "-0.45 -0.09 0.21", "O#4": "-0.45 0.09 -0.21", "O#5": "-0.10 0.00 0.00"}, "changes_of_bonds_with_those_moves": {"P#1–O#3": -0.86, "P#1–O#4": 0.86}, "direction_of_P#1's_move": "90° from the c axis", "isotopes_in_r²SCAN": [{"change": "D in place of H at H#2", "wavenumber_cm⁻¹": 781, "shift_cm⁻¹": -51.5, "ratio_of_H's_to_D's": 1.066}]}, {"r²SCAN_wavenumber_cm⁻¹": 752, "degeneracy": 1, "lies": "in the gap between the host's phonon bands, from 681 to 877 cm⁻¹", "shares_of_its_kinetic_energy": {"O#5": 0.42, "O#6": 0.25, "P#1": 0.15, "O#3": 0.03, "O#4": 0.03}, "moves_for_a_longest_of_1": {"P#1": "0.00 0.01 -0.43", "H#2": "0.00 -0.24 0.30", "O#3": "0.25 0.09 0.08", "O#4": "-0.25 0.09 0.09", "O#5": "0.00 0.70 0.72", "O#6": "0.00 -0.78 0.00", "O#7": "0.00 -0.11 -0.17", "Si#8": "0.00 0.02 0.07", "O#9": "0.00 0.15 0.05"}, "changes_of_bonds_with_those_moves": {"P#1–H#2": -0.11, "P#1–O#5": 0.53, "P#1–O#6": -0.34}}], "light_atoms_in_r²SCAN": [{"atom": "H#2", "neighbours_Å": {"P#1": 1.386}, "principal_axes": [{"axis": "0.00 -0.87 -0.49", "force_constant_eV/Å²": 24.9, "own_wavenumber_cm⁻¹": 2590, "quartiles_cm⁻¹": [2620, 2620, 2620]}, {"axis": "0.00 -0.49 0.87", "force_constant_eV/Å²": 8.3, "own_wavenumber_cm⁻¹": 1497, "quartiles_cm⁻¹": [1530, 1530, 1530]}, {"axis": "1.00 0.00 0.00", "force_constant_eV/Å²": 4.11, "own_wavenumber_cm⁻¹": 1052, "quartiles_cm⁻¹": [1130, 1130, 1130]}], "harmonic_zero_point_energy_saved_by_D_meV": 91}, {"atom": "P#1", "neighbours_Å": {"H#2": 1.386, "O#3": 1.609, "O#4": 1.609, "O#5": 1.629, "O#6": 1.669}, "principal_axes": [{"axis": "0.00 0.07 -1.00", "force_constant_eV/Å²": 53.8, "own_wavenumber_cm⁻¹": 687, "quartiles_cm⁻¹": [450, 630, 850]}, {"axis": "0.00 -1.00 -0.07", "force_constant_eV/Å²": 47.6, "own_wavenumber_cm⁻¹": 646, "quartiles_cm⁻¹": [320, 610, 670]}, {"axis": "1.00 0.00 0.00", "force_constant_eV/Å²": 42.4, "own_wavenumber_cm⁻¹": 610, "quartiles_cm⁻¹": [270, 520, 830]}]}], "bonds_by_method_Å": {"P#1–H#2": {"r²SCAN": 1.386, "HSE06": 1.387, "PBEsol": 1.41, "RPBE": 1.397}}, "host_crystal": {"primitive_cell_Å": ["3.2906 3.2906 2.9854", "-3.2906 -3.2906 2.9854", "3.2906 -3.2906 -2.9854"], "supercell_matrices": {"96 sites": [[-2, 0, 0], [0, 0, -2], [-2, -2, -2]]}}, "run_times": ["r²SCAN relaxation, force constants and local modes, in VASP, in the small cell (97 atoms): 11,803 s on 16 vCPUs (AMD EPYC).", "HSE06 relaxation and displacements, in VASP, in the small cell (97 atoms): 4,357 s on 32 vCPUs (Intel Xeon).", "PBEsol relaxation and displacements, in VASP, in the small cell (97 atoms): 723 s on 16 vCPUs (Intel Xeon).", "RPBE relaxation and displacements, in VASP, in the small cell (97 atoms): 852 s on 16 vCPUs (AMD EPYC).", "r²SCAN single point at another spin, in VASP, in the small cell (97 atoms): 1,364 s on 16 vCPUs (Intel Xeon)."]}